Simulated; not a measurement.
{"material": "Pn-3m Ag₂O(100) on P4/nmm SrHBr(001)", "family": "junctions of semiconductors and insulators", "design": {"substrate": "SrHBr", "film": "Ag2O", "fit": 1}, "method": "One abrupt interface between two stoichiometric slabs in vacuum, at 0 K, with the film strained to the substrate. Indices are on the axes of each space group's standard setting. Each crystal was relaxed beforehand in r²SCAN+rVV10 in VASP. The learned potential PET-MAD ranked its faces and endings, and with D3 chose the arrangement, and but for magnetic metals and some other magnets set the film's thinning and inner displacements and each slab's far face, which DFT holds as they are. r²SCAN+rVV10 in our DFT code (PAW, 480 eV, dipole correction) relaxed up to 6 Å on each side of the interface, and the same atoms of each slab alone, for up to three pairs of endings. The values are those of the pair with the highest work of separation less the cost of its two cuts, which is the potential's less what the bare slabs gain in DFT. That pair's bare film is then compared, by its shape, with a table, made once beforehand, of the substrates that this library's calculations relaxed for the same cut of its face. Here the most like of them lies clearly above the lowest in a cell that tiles this one, of those with no more paired anions. So the film is also started from that lowest slab, strained to fit, and relaxed and run in the same way as the search's. It ends 0.32 J/m² lower, so the work of separation, the film's bare levels and the dipole are that film's. The field that carries the film's band edges to the interface in the joined cell is still fitted with the search's own film. Band edges are those of the unstrained bulk crystals in HSE06, plus any spin–orbit shift, lined up by the atoms' potentials in each slab's middle, and followed to the interface along any field there. The spin–orbit shifts of Ag₂O are HSE06's own, on that build. They're how far the whole zone's edges move, against the mean potential, when the coupling is turned on. The spin–orbit shifts of SrHBr are from r²SCAN in VASP.", "check_against_measurements": {"summary": "The valence offsets were compared with published measurements on 103 pairs, whatever face was measured, and the conduction offsets on 40, many of them derived from measured gaps. They were 0.91 and 0.93 eV off (root mean square). Half of the valence offsets were within 0.38 eV, but 19 missed by over 1 eV, and the worst by 3.9 eV. Sorted afterwards, those with a face that is said to be made neutral by a partly filled plane, or with a warning of a field, did no better than predicting no change, and those with a gap of over 6 eV were about 1.2 eV off. The work and the dipole are unchecked. About a fifth of the library was added after this comparison: most of its magnets, ordered alloys and semimetals, every crystal of over 24 atoms, and those with Pr, Nd or a noble gas.", "properties": {"valence offset": {"bar": "missed, with a mean error in a change of 0.92 eV, against a bar of 0.35 and 1.76 for predicting no change", "least_change_taken_as_resolved": "0.95 eV"}, "conduction offset": {"bar": "missed, with a mean error in a change of 0.70 eV, against a bar of 0.35 and 1.42 for predicting no change", "least_change_taken_as_resolved": "0.95 eV"}}}, "warnings": ["Nothing tests how far the two crystals would react in time, or whether this interface could be grown. Other faces, endings or oxygen contents can give very different values."], "caution": "Some of these results are doubtful; see the notes after them.", "substrate": {"formula": "SrHBr", "space_group": "P4/nmm", "lattice_lengths_A": [4.213, 4.213, 7.243], "face": "(001)", "cells_in_the_ending": 1, "outer_planes_before_relaxing": "Br, Sr at 1.2 Å, H₂ at 2.5 Å", "on_the_relaxed_bare_face": "each element's outermost atom lies at a depth of 0.0 Å for Br, 1.3 Å for Sr and 2.6 Å for H", "hse06_gap_eV": 4.78, "r2scan_rvv10_gap_without_spin_orbit_coupling_eV": 4.16, "spin_orbit_coupling_included": true, "bare_ionisation_energy_eV": 6.96, "bare_electron_affinity_eV": 2.18}, "film": {"formula": "Ag2O", "space_group": "Pn-3m", "lattice_lengths_A": [4.729, 4.729, 4.729], "face": "(100)", "cells_in_the_ending": 1, "outer_planes_before_relaxing": "Ag, O at 1.2 Å, Ag₂ at 2.4 Å (the cut goes through a plane of Ag₂, and leaves it partly filled, with Ag)", "on_the_relaxed_bare_face": "each element's outermost atom lies at a depth of 0.0 Å for O and 0.0 Å for Ag", "note": "The lattice lengths are the unstrained crystal's, and the bare levels the strained film's.", "hse06_gap_eV": 1.01, "r2scan_rvv10_gap_without_spin_orbit_coupling_eV": 0.24, "spin_orbit_coupling_included": true, "bare_ionisation_energy_eV": 6.34, "bare_electron_affinity_eV": 5.33}, "fit": "4 cells of Ag₂O(100) on 5 of SrHBr(001), with [001] along [120], in 88.8 Å² and 210 atoms; the film is strained by −0.4% and −0.4% in the plane and +0.8% along its normal", "values": {"valence_offset_eV": null, "conduction_offset_eV": null, "work_of_separation_J_per_m2": 0.39, "shortest_distance_across_A": 2.41, "interface_dipole_eV": null, "alignment": null}, "standard_errors": {}, "definitions": {"valence_offset_eV": "The film's valence edge less the substrate's.", "conduction_offset_eV": "The film's conduction edge less the substrate's.", "work_of_separation_J_per_m2": "The energy to part the interface into two relaxed slabs, with the film still strained.", "shortest_distance_across_A": "The shortest distance between an atom of the substrate and one of the film.", "interface_dipole_eV": "How far joining raises the film's levels against the substrate's, from where a common vacuum level puts them."}, "search": ["the learned potential PET-MAD, with D3's dispersion, relaxed 32 placings, and has a work of separation of 0.75 J/m² for this one, against its own bare slabs", "SrHBr ends, before relaxing and in one cell of its face, in Br, Sr at 1.2 Å, H₂ at 2.5 Å", "Ag₂O ends, before relaxing and in one cell of its face, in Ag, O at 1.2 Å, Ag₂ at 2.4 Å (the cut goes through a plane of Ag₂, and leaves it partly filled, with Ag)"], "other_endings": [], "bonding": "shortest distance across 2.41 Å (O–Sr, the film's atom first); contacts within 1.17 times their covalent radii and 0.7 Å of both atoms' shortest: O–Sr 2.3 per nm² at 2.41–2.42 Å, Ag–Br 5.6 per nm² at 2.49–2.96 Å", "structure": {"cell_A": [[4.213, 8.426, 0.0], [-8.426, 4.213, 0.0], [0.0, 0.0, 57.6]], "symbols": "Br Sr H H Sr Br Br Sr H H Sr Br Br Sr H H Sr Br Br Sr H H Sr Br Br Sr H H Sr Br Br Sr H H Sr Br Br Sr H H Sr Br Br Sr H H Sr Br Br Sr H H Sr Br Br Sr H H Sr Br Br Sr H H Sr Br Br Sr H H Sr Br Br Sr H H Sr Br Br Sr H H Sr Br Br Sr H H Sr Br Ag O Ag Ag O Ag Ag O Ag Ag O Ag Ag O Ag Ag O Ag Ag O Ag Ag O Ag Ag O Ag Ag O Ag Ag O Ag Ag O Ag Ag O Ag Ag O Ag Ag O Ag Ag O Ag Ag O Ag Ag O Ag Ag O Ag Ag O Ag Ag O Ag Ag O Ag Ag O Ag Ag O Ag Ag O Ag Ag O Ag Ag O Ag Ag O Ag Ag O Ag Ag O Ag Ag O Ag Ag O Ag Ag O Ag Ag O Ag Ag O Ag Ag O Ag Ag O Ag Ag O Ag Ag O Ag Ag O Ag", "substrate_atoms": 90, "positions_from_the_learned_potential_A": [[-2.11, 4.22, 7.08], [-4.21, 6.32, 8.36], [-4.21, 4.22, 9.69], [-2.11, 6.32, 9.69], [-2.11, 4.22, 11.04], [-4.21, 6.32, 12.22], [-2.11, 4.21, 14.42], [-4.21, 6.32, 15.58], [-4.21, 4.21, 16.94], [-2.11, 6.32, 16.94], [-2.11, 4.21, 18.3], [-4.21, 6.32, 19.46], [-2.11, 4.21, 21.66], [-4.21, 6.33, 22.9], [-4.19, 4.25, 24.17], [-2.07, 6.29, 24.22], [-2.09, 4.26, 25.94], [-4.24, 6.39, 26.66], [-2.11, 8.43, 7.08], [-4.21, 10.53, 8.36], [-4.21, 8.43, 9.69], [-2.11, 10.53, 9.69], [-2.11, 8.43, 11.04], [-4.21, 10.53, 12.22], [-2.11, 8.43, 14.42], [-4.21, 10.53, 15.58], [-4.21, 8.43, 16.94], [-2.11, 10.53, 16.94], [-2.11, 8.43, 18.3], [-4.21, 10.53, 19.46], [-2.11, 8.43, 21.66], [-4.25, 10.5, 22.82], [-4.21, 8.43, 24.15], [-2.12, 10.54, 24.07], [-2.09, 8.42, 25.32], [-4.07, 10.46, 26.51], [-6.32, 4.22, 7.08], [0.0, 2.11, 8.36], [-8.42, 4.22, 9.69], [-6.32, 6.32, 9.69], [-6.33, 4.22, 11.04], [-0.0, 2.11, 12.22], [-6.32, 4.21, 14.42], [-0.0, 2.11, 15.58], [0.0, 0.0, 16.94], [-6.32, 6.32, 16.94], [-6.32, 4.21, 18.3], [-0.0, 2.11, 19.46], [-6.32, 4.21, 21.66], [0.0, 2.17, 22.93], [-4.21, 12.6, 24.1], [-6.33, 6.34, 24.2], [-6.28, 4.21, 25.36], [0.01, 1.8, 26.65], [2.11, 4.22, 7.08], [0.0, 6.32, 8.36], [0.0, 4.22, 9.69], [2.1, 6.32, 9.69], [2.1, 4.22, 11.04], [0.0, 6.32, 12.22], [-6.32, 8.43, 14.42], [0.0, 6.32, 15.58], [-0.0, 4.21, 16.94], [2.11, 6.32, 16.94], [-6.32, 8.43, 18.3], [0.0, 6.32, 19.46], [-6.32, 8.43, 21.66], [-0.0, 6.26, 22.85], [-0.01, 4.26, 24.4], [2.06, 6.29, 24.25], [1.99, 4.22, 25.91], [-0.01, 6.77, 26.99], [2.11, 8.43, 7.08], [-4.21, 2.11, 8.36], [0.0, 8.43, 9.69], [-2.11, 2.11, 9.69], [2.1, 8.43, 11.04], [-4.21, 2.11, 12.22], [2.11, 8.43, 14.42], [-4.21, 2.11, 15.58], [-0.0, 8.43, 16.94], [-2.11, 2.11, 16.94], [2.11, 8.43, 18.3], [-4.21, 2.11, 19.46], [2.11, 8.43, 21.66], [-4.17, 2.15, 22.86], [0.01, 8.39, 24.08], [-2.09, 2.12, 24.17], [2.09, 8.44, 25.37], [-0.07, 10.52, 26.45], [-3.63, 7.69, 50.52], [-4.3, 9.74, 50.28], [-5.71, 9.0, 49.01], [-2.73, 9.98, 49.0], [1.11, 4.04, 47.91], [-3.61, 7.7, 46.67], [-4.67, 10.89, 46.69], [-4.13, 9.31, 45.49], [-5.71, 8.78, 44.3], [-2.55, 9.83, 44.3], [1.13, 4.04, 43.11], [-3.61, 7.73, 41.91], [-4.66, 10.89, 41.91], [-4.13, 9.31, 40.72], [-5.71, 8.78, 39.53], [-2.55, 9.83, 39.53], [1.13, 4.04, 38.34], [-3.61, 7.73, 37.15], [-4.66, 10.89, 37.15], [-4.13, 9.31, 35.96], [-5.71, 8.78, 34.77], [-2.55, 9.83, 34.77], [1.13, 4.04, 33.57], [-3.67, 7.77, 32.46], [-4.74, 10.82, 32.47], [-4.22, 9.31, 31.2], [-5.69, 9.13, 29.77], [-2.5, 10.16, 30.42], [1.62, 4.09, 28.24], [-4.51, 11.44, 28.78], [-5.73, 3.48, 50.52], [-6.4, 5.52, 50.28], [-7.81, 4.79, 49.01], [-4.83, 5.77, 49.0], [3.22, 8.25, 47.91], [-5.72, 3.49, 46.67], [-6.78, 6.68, 46.69], [-6.24, 5.09, 45.49], [-7.82, 4.57, 44.3], [-4.66, 5.62, 44.3], [3.24, 8.25, 43.11], [-5.71, 3.51, 41.91], [-6.77, 6.67, 41.91], [-6.24, 5.09, 40.72], [-7.82, 4.57, 39.53], [-4.66, 5.62, 39.53], [3.24, 8.25, 38.34], [-5.71, 3.51, 37.15], [-6.77, 6.67, 37.15], [-6.24, 5.09, 35.96], [-7.82, 4.57, 34.77], [-4.66, 5.62, 34.77], [3.24, 8.25, 33.57], [-5.47, 3.75, 32.5], [-6.41, 6.77, 32.36], [-5.54, 5.32, 31.04], [-7.59, 4.78, 30.64], [-3.96, 4.51, 29.67], [3.08, 8.86, 29.82], [-5.85, 6.45, 29.11], [0.59, 5.58, 50.52], [-0.08, 7.63, 50.28], [-1.49, 6.89, 49.01], [1.49, 7.88, 49.0], [-3.1, 6.15, 47.91], [0.6, 5.6, 46.67], [-0.46, 8.79, 46.69], [0.08, 7.2, 45.49], [-1.5, 6.67, 44.3], [1.66, 7.73, 44.3], [-3.08, 6.15, 43.11], [0.61, 5.62, 41.91], [-0.45, 8.78, 41.91], [0.08, 7.2, 40.72], [-1.5, 6.67, 39.53], [1.66, 7.73, 39.53], [-3.08, 6.15, 38.34], [0.61, 5.62, 37.15], [-0.45, 8.78, 37.15], [0.08, 7.2, 35.96], [-1.5, 6.67, 34.77], [1.66, 7.73, 34.77], [-3.08, 6.15, 33.57], [0.45, 5.58, 32.33], [-0.83, 8.55, 32.46], [-0.42, 7.0, 31.04], [-1.48, 5.79, 29.63], [1.52, 7.74, 30.62], [-2.28, 4.3, 28.28], [-0.4, 8.77, 28.89], [-1.52, 1.37, 50.52], [-2.19, 3.42, 50.28], [-3.6, 2.68, 49.01], [-0.62, 3.66, 49.0], [-0.99, 10.36, 47.91], [-1.51, 1.38, 46.67], [-2.56, 4.57, 46.69], [-2.03, 2.99, 45.49], [-3.61, 2.46, 44.3], [-0.45, 3.51, 44.3], [-0.97, 10.36, 43.11], [-1.5, 1.41, 41.91], [-2.55, 4.57, 41.91], [-2.03, 2.99, 40.72], [-3.61, 2.46, 39.53], [-0.45, 3.51, 39.53], [-0.97, 10.36, 38.34], [-1.5, 1.41, 37.15], [-2.55, 4.57, 37.15], [-2.03, 2.99, 35.96], [-3.61, 2.46, 34.77], [-0.45, 3.51, 34.77], [-0.97, 10.36, 33.57], [-1.09, 1.63, 32.55], [-2.33, 4.6, 32.4], [-1.33, 3.21, 31.27], [-3.48, 2.12, 31.22], [0.25, 3.62, 29.88], [-0.79, 10.79, 29.57], [-1.95, 2.22, 28.87]], "relaxed_positions_A": [[-2.11, 4.22, 7.08], [-4.21, 6.32, 8.36], [-4.21, 4.22, 9.69], [-2.11, 6.32, 9.69], [-2.11, 4.22, 11.04], [-4.21, 6.32, 12.22], [-2.11, 4.21, 14.42], [-4.21, 6.32, 15.58], [-4.21, 4.21, 16.94], [-2.11, 6.32, 16.94], [-2.11, 4.21, 18.3], [-4.21, 6.32, 19.46], [-2.11, 4.21, 21.66], [-4.21, 6.33, 22.84], [-4.17, 4.26, 24.17], [-2.07, 6.28, 24.23], [-2.11, 4.24, 25.88], [-4.23, 6.4, 26.7], [-2.11, 8.43, 7.08], [-4.21, 10.53, 8.36], [-4.21, 8.43, 9.69], [-2.11, 10.53, 9.69], [-2.11, 8.43, 11.04], [-4.21, 10.53, 12.22], [-2.11, 8.43, 14.42], [-4.21, 10.53, 15.58], [-4.21, 8.43, 16.94], [-2.11, 10.53, 16.94], [-2.11, 8.43, 18.3], [-4.21, 10.53, 19.46], [-2.11, 8.43, 21.66], [-4.25, 10.51, 22.77], [-4.24, 8.44, 24.16], [-2.13, 10.53, 24.06], [-2.09, 8.42, 25.32], [-4.07, 10.45, 26.53], [-6.32, 4.22, 7.08], [0.0, 2.11, 8.36], [-8.42, 4.22, 9.69], [-6.32, 6.32, 9.69], [-6.33, 4.22, 11.04], [0.0, 2.11, 12.22], [-6.32, 4.21, 14.42], [0.0, 2.11, 15.58], [0.0, 0.0, 16.94], [-6.32, 6.32, 16.94], [-6.32, 4.21, 18.3], [0.0, 2.11, 19.46], [-6.32, 4.21, 21.66], [-0.0, 2.15, 22.85], [-4.22, 12.61, 24.09], [-6.34, 6.36, 24.19], [-6.29, 4.21, 25.33], [0.02, 1.76, 26.74], [2.11, 4.22, 7.08], [0.0, 6.32, 8.36], [0.0, 4.22, 9.69], [2.1, 6.32, 9.69], [2.1, 4.22, 11.04], [0.0, 6.32, 12.22], [-6.32, 8.43, 14.42], [0.0, 6.32, 15.58], [0.0, 4.21, 16.94], [2.11, 6.32, 16.94], [-6.32, 8.43, 18.3], [0.0, 6.32, 19.46], [-6.32, 8.43, 21.66], [-0.01, 6.27, 22.8], [-0.02, 4.26, 24.38], [2.05, 6.28, 24.24], [2.0, 4.2, 25.83], [-0.01, 6.8, 27.05], [2.11, 8.43, 7.08], [-4.21, 2.11, 8.36], [0.0, 8.43, 9.69], [-2.11, 2.11, 9.69], [2.1, 8.43, 11.04], [-4.21, 2.11, 12.22], [2.11, 8.43, 14.42], [-4.21, 2.11, 15.58], [0.0, 8.43, 16.94], [-2.11, 2.11, 16.94], [2.11, 8.43, 18.3], [-4.21, 2.11, 19.46], [2.11, 8.43, 21.66], [-4.18, 2.14, 22.81], [0.01, 8.39, 24.08], [-2.08, 2.14, 24.18], [2.09, 8.44, 25.35], [-0.09, 10.54, 26.49], [-3.62, 7.71, 50.49], [-4.29, 9.76, 50.25], [-5.7, 9.03, 48.98], [-2.72, 10.01, 48.97], [1.12, 4.06, 47.88], [-3.61, 7.73, 46.64], [-4.67, 10.92, 46.66], [-4.13, 9.33, 45.46], [-5.71, 8.81, 44.27], [-2.55, 9.86, 44.27], [1.14, 4.07, 43.08], [-3.6, 7.75, 41.88], [-4.65, 10.91, 41.88], [-4.13, 9.33, 40.69], [-5.71, 8.81, 39.5], [-2.55, 9.86, 39.5], [1.14, 4.07, 38.31], [-3.6, 7.75, 37.12], [-4.65, 10.91, 37.12], [-4.13, 9.33, 35.93], [-5.71, 8.81, 34.74], [-2.55, 9.86, 34.74], [1.14, 4.07, 33.54], [-3.66, 7.76, 32.39], [-4.74, 10.85, 32.43], [-4.23, 9.32, 31.18], [-5.63, 9.05, 29.71], [-2.48, 10.13, 30.45], [1.61, 4.13, 28.21], [-4.58, 11.47, 28.75], [-5.73, 3.5, 50.49], [-6.4, 5.55, 50.25], [-7.81, 4.81, 48.98], [-4.83, 5.8, 48.97], [3.23, 8.28, 47.88], [-5.71, 3.52, 46.64], [-6.77, 6.71, 46.66], [-6.23, 5.12, 45.46], [-7.81, 4.59, 44.27], [-4.65, 5.65, 44.27], [3.25, 8.28, 43.08], [-5.71, 3.54, 41.88], [-6.76, 6.7, 41.88], [-6.23, 5.12, 40.69], [-7.81, 4.59, 39.5], [-4.65, 5.65, 39.5], [3.25, 8.28, 38.31], [-5.71, 3.54, 37.12], [-6.76, 6.7, 37.12], [-6.23, 5.12, 35.93], [-7.81, 4.59, 34.74], [-4.65, 5.65, 34.74], [3.25, 8.28, 33.54], [-5.48, 3.76, 32.46], [-6.41, 6.8, 32.31], [-5.53, 5.33, 31.01], [-7.55, 4.8, 30.57], [-3.97, 4.47, 29.65], [3.09, 8.84, 29.91], [-5.86, 6.39, 28.95], [0.59, 5.61, 50.49], [-0.08, 7.65, 50.25], [-1.49, 6.92, 48.98], [1.49, 7.9, 48.97], [-3.09, 6.17, 47.88], [0.61, 5.62, 46.64], [-0.45, 8.81, 46.66], [0.09, 7.23, 45.46], [-1.49, 6.7, 44.27], [1.67, 7.75, 44.27], [-3.07, 6.17, 43.08], [0.61, 5.65, 41.88], [-0.44, 8.81, 41.88], [0.09, 7.23, 40.69], [-1.49, 6.7, 39.5], [1.67, 7.75, 39.5], [-3.07, 6.17, 38.31], [0.61, 5.65, 37.12], [-0.44, 8.81, 37.12], [0.09, 7.23, 35.93], [-1.49, 6.7, 34.74], [1.67, 7.75, 34.74], [-3.07, 6.17, 33.54], [0.44, 5.6, 32.31], [-0.81, 8.54, 32.46], [-0.46, 7.0, 31.04], [-1.5, 5.75, 29.62], [1.48, 7.73, 30.62], [-2.31, 4.27, 28.28], [-0.38, 8.77, 28.82], [-1.51, 1.4, 50.49], [-2.19, 3.44, 50.25], [-3.59, 2.71, 48.98], [-0.62, 3.69, 48.97], [-0.99, 10.38, 47.88], [-1.5, 1.41, 46.64], [-2.56, 4.6, 46.66], [-2.02, 3.01, 45.46], [-3.6, 2.49, 44.27], [-0.44, 3.54, 44.27], [-0.97, 10.39, 43.08], [-1.49, 1.43, 41.88], [-2.55, 4.59, 41.88], [-2.02, 3.01, 40.69], [-3.6, 2.49, 39.5], [-0.44, 3.54, 39.5], [-0.97, 10.39, 38.31], [-1.49, 1.43, 37.12], [-2.55, 4.59, 37.12], [-2.02, 3.01, 35.93], [-3.6, 2.49, 34.74], [-0.44, 3.54, 34.74], [-0.97, 10.39, 33.54], [-1.02, 1.65, 32.52], [-2.32, 4.64, 32.37], [-1.28, 3.24, 31.26], [-3.41, 2.11, 31.28], [0.3, 3.62, 29.86], [-0.71, 10.72, 29.71], [-1.95, 2.21, 28.9]], "largest_force_eV_per_A": 0.07}, "notes_on_the_results": {"warnings": ["Ag₂O's bare levels, and so the dipole, are those of its partly filled plane, and may be far from a real surface's. So may the line-up, where the crystals hardly bond.", "The joined cell has rearranged, moving an atom of Ag in Ag₂O by 2.8 Å, and another search could end elsewhere.", "Alone, the slab of Ag₂O has rearranged, moving an atom of Ag by 2.0 Å. Its bare levels are that slab's, and the work is measured against it.", "The joined cell is the search's own, and wasn't started again from the lower bare film, so it may not be the lowest. A lower one would have a higher work, and could have another line-up and dipole.", "The comparison with measurements had each search's own bare slabs and joined cell, so it doesn't test a work that is found this way.", "The comparison with measurements had no search of the whole zone, and took every spin–orbit shift from r²SCAN, so it doesn't test how the edges of Ag₂O are found here."], "why_null": "Values of valence_offset_eV, conduction_offset_eV, interface_dipole_eV and alignment that aren't known to be sound are left out."}, "run_times": ["structure search with the learned potential PET-MAD and D3 (210 atoms): 420 s on 16 vCPUs (AMD EPYC).", "r²SCAN+rVV10 potentials and edges of a bulk crystal in our DFT code, 2 runs (6 atoms): 4 s each on 16 vCPUs (AMD EPYC).", "HSE06 band edges of a bulk crystal in our DFT code, 2 runs (6 atoms): 6 to 7 s each on 16 vCPUs (AMD EPYC).", "r²SCAN+rVV10 relaxation of a slab in our DFT code, 3 runs (90 to 210 atoms): 85 to 698 s each on 16 vCPUs (AMD EPYC, Intel Xeon).", "r²SCAN+rVV10 single point of a slab in our DFT code, 3 runs (90 to 210 atoms): 24 to 272 s each on 16 vCPUs (AMD EPYC).", "r²SCAN+rVV10 relaxation of the film that starts from the table's slab in our DFT code (120 atoms): 214 s on 16 vCPUs (Intel Xeon).", "r²SCAN+rVV10 single point of the film that starts from the table's slab in our DFT code (120 atoms): 75 s on 16 vCPUs (Intel Xeon).", "HSE06 band edges of SrHBr, at listed points and over the zone, in our DFT code (6 atoms): 11 s on 16 vCPUs (AMD EPYC).", "HSE06 band edges of Ag₂O, at listed points and over the zone, in our DFT code (6 atoms): 10 s on 16 vCPUs (AMD EPYC).", "HSE06 band edges of Ag₂O over the zone, without and with spin–orbit coupling, each started from r²SCAN, in our DFT code (6 atoms): 138 s on 16 vCPUs (Intel Xeon)."]}